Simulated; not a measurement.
{"material": "C2/c Pd₅B₂(100) on I-42d CuAlSe₂(103)", "family": "metals on semiconductors and insulators", "design": {"substrate": "CuAlSe2", "film": "Pd5B2", "fit": 1}, "method": "One abrupt interface between two stoichiometric slabs in vacuum, at 0 K, with the film strained to the substrate. Indices are on the axes of each space group's standard setting. Each crystal was relaxed beforehand in r²SCAN+rVV10 in VASP. The learned potential PET-MAD ranked its faces and endings, and with D3 chose the arrangement, and but for magnetic metals and some other magnets set the film's thinning and inner displacements and each slab's far face, which DFT holds as they are. r²SCAN+rVV10 in our DFT code (PAW, 480 eV, dipole correction) relaxed up to 6 Å on each side of the interface, and the same atoms of each slab alone, for up to three pairs of endings. The values are those of the pair with the highest work of separation less the cost of its two cuts, which is the potential's less what the bare slabs gain in DFT. Band edges are those of the unstrained bulk crystals in HSE06, plus any spin–orbit shift from r²SCAN in VASP, lined up by the atoms' potentials in each slab's middle, and followed to the interface along any field there.", "check_against_measurements": {"summary": "The barriers were compared with published measurements on 249 pairs, whatever face was measured and with a pair's two barriers related by its measured gap, and were 0.45 eV off for electrons and 0.53 for holes (root mean square), with the largest misses on wide gaps. Their differences between two substrates under one metal beat predicting none, though for electrons only narrowly without the gaps of over 5 eV, but those between two metals on one substrate didn't: they were 0.44 eV off against 0.38, though 70% of those measured at 0.2 eV or more had the right sign. The works were compared with those of 62 pairs, mostly from liquid drops on ceramics or glass and then raised by 28% (the median by which the solid metals' calculated surface energies exceed their liquids' measured surface tensions), and were 0.76 J/m² too high on average, most of all on nitrides, SiC and diamond, and their differences were worse than predicting none (1.04 against 0.54 J/m²). The dipole is unchecked. Where two metals' barriers were calculated to differ by 0.65 eV or more, the measured difference was typically a third of that, so a ranking of metals is the calculation's, and may not hold in real contacts. The 25 electron barriers that were calculated at 0.6 eV or less, with 1.5 eV or more for holes, were 0.5 eV too low on average. About a fifth of the library was added after this comparison: most of its magnets, ordered alloys and semimetals, every crystal of over 24 atoms, and those with Pr, Nd or a noble gas. Eleven electron barriers with those metals, seven of them Cr's, were then 0.77 eV off, or 0.43 without Cr on BN, which was 2.2 eV too low. Three more were stopped unfinished.", "properties": {"electron barrier": {"bar": "missed, with an error in a change of substrate of 0.63 eV, against a bar of 0.40 and 1.31 for predicting no change", "least_change_taken_as_resolved": "0.65 eV"}, "hole barrier": {"bar": "missed, with an error in a change of substrate of 0.80 eV, against a bar of 0.40 and 1.71 for predicting no change", "least_change_taken_as_resolved": "0.8 eV"}}, "failed": {"a barrier's change between two metals on one substrate": "an error of 0.44 eV, against a bar of 0.40 and 0.38 for predicting no change", "work of separation": "an error in a change of 1.04 J/m², against a bar of 0.45 and 0.54 for predicting no change"}}, "known_limit": "Against measurements of liquid metals on crystals with a gap, this method's works of separation did worse than predicting no change. They are those of ideal, clean faces, and can be many times the measured ones, above all on diamond, SiC and nitrides. Our DFT code often warns that a k-mesh, which is shifted off Γ, lacks the crystal's symmetry. For 107 bulk crystals with that warning, the HSE06 gaps were within 0.1 eV of VASP's. Its effect on the slabs is untested.", "warnings": ["Nothing tests how far the two crystals would react in time, or whether this interface could be grown. Other faces, endings or oxygen contents can give very different values."], "caution": "Some of these results are doubtful; see the notes after them.", "substrate": {"formula": "CuAlSe2", "space_group": "I-42d", "lattice_lengths_A": [5.575, 5.575, 11.013], "face": "(103)", "cells_in_the_ending": 1, "outer_planes_before_relaxing": "Se, Al at 0.4 Å, Se at 0.8 Å, Al at 1.2 Å", "on_the_relaxed_bare_face": "each element's outermost atom lies at a depth of 0.0 Å for Se, 1.2 Å for Al and 2.1 Å for Cu", "hse06_gap_eV": 2.31, "r2scan_rvv10_gap_without_spin_orbit_coupling_eV": 1.52, "spin_orbit_coupling_included": true, "bare_ionisation_energy_eV": 6.51, "bare_electron_affinity_eV": 4.2}, "film": {"formula": "Pd5B2", "space_group": "C2/c", "lattice_lengths_A": [12.818, 4.963, 5.477], "face": "(100)", "cells_in_the_ending": 1, "outer_planes_before_relaxing": "Pd₂, Pd₂B₂ at 1.4 Å, Pd₂ at 2.7 Å", "on_the_relaxed_bare_face": "each element's outermost atom lies at a depth of 0.0 Å for Pd and 1.2 Å for B", "note": "The lattice lengths are the unstrained crystal's, and the bare levels the strained film's.", "bare_work_function_eV": 4.28}, "fit": "4 cells of Pd₅B₂(100) on 2 of CuAlSe₂(103), with [001] along [010], in 111.6 Å² and 240 atoms; the film is strained by +1.8% and +0.9% in the plane and −1.0% along its normal", "values": {"electron_barrier_eV": 1.41, "hole_barrier_eV": 0.9, "work_of_separation_J_per_m2": 1.72, "shortest_distance_across_A": 2.45, "interface_dipole_eV": -1.32}, "standard_errors": {}, "definitions": {"electron_barrier_eV": "The substrate's conduction edge less the Fermi level.", "hole_barrier_eV": "The Fermi level less the substrate's valence edge.", "work_of_separation_J_per_m2": "The energy to part the interface into two relaxed slabs, with the film still strained.", "shortest_distance_across_A": "The shortest distance between an atom of the substrate and one of the film.", "interface_dipole_eV": "How far joining raises the film's levels against the substrate's, from where a common vacuum level puts them."}, "search": ["the learned potential PET-MAD, with D3's dispersion, relaxed 120 placings of 6 pairs of endings, and has a work of separation of 1.78 J/m² for this one", "CuAlSe₂ ends, before relaxing and in one cell of its face, in Se, Al at 0.4 Å, Se at 0.8 Å, Al at 1.2 Å", "Pd₅B₂ ends, before relaxing and in one cell of its face, in Pd₂, Pd₂B₂ at 1.4 Å, Pd₂ at 2.7 Å"], "other_endings": ["in the same DFT with Pd₅B₂ ending in Pd₂, Pd₂B₂ at 1.3 Å, Pd₂ at 2.7 Å, which ranks 0.06 J/m² behind: electron barrier 1.36 eV, hole barrier 0.95 eV, dipole −0.71 eV and work of separation 1.58 J/m², with a bare work function of 4.84 eV for Pd₅B₂ and Pd–Al nearest across (its joined cell's furthest atom, of Pd, moved 1.33 Å; less sure, for a rearranged joined cell and a rearranged bare slab)", "in the same DFT with CuAlSe₂ ending in Cu, Se at 0.4 Å, Cu at 0.8 Å, Se at 1.1 Å, which ranks 0.13 J/m² behind: electron barrier 1.61 eV, hole barrier 0.70 eV, dipole −1.16 eV and work of separation 1.56 J/m², with a bare ionisation energy of 6.14 eV for CuAlSe₂ and B–Cu nearest across (its joined cell's furthest atom, of Cu, moved 1.42 Å; less sure, for a field in a slab, a rearranged joined cell and a rearranged bare slab)"], "bonding": "shortest distance across 2.45 Å (Pd–Al, the film's atom first); contacts within 1.17 times their covalent radii and 0.7 Å of both atoms' shortest: Pd–Al 9.9 per nm² at 2.45–2.92 Å, Pd–Se 12.5 per nm² at 2.49–3.02 Å, Pd–Cu 1.8 per nm² at 2.77–3.14 Å", "structure": {"cell_A": [[5.575, 0.0, 0.0], [0.0, 20.026, 0.0], [0.0, 0.0, 50.4]], "symbols": "Cu Se Cu Se Al Se Al Se Cu Se Cu Se Al Se Al Se Cu Se Cu Se Al Se Al Se Cu Se Cu Se Al Se Al Se Cu Se Cu Se Al Se Al Se Cu Se Cu Se Al Se Al Se Cu Se Cu Se Al Se Al Se Cu Se Cu Se Al Se Al Se Cu Se Cu Se Al Se Al Se Cu Se Cu Se Al Se Al Se Cu Se Cu Se Al Se Al Se Cu Se Cu Se Al Se Al Se Cu Se Cu Se Al Se Al Se Cu Se Cu Se Al Se Al Se Cu Se Cu Se Al Se Al Se Cu Se Cu Se Al Se Al Se Pd Pd B B Pd Pd Pd Pd Pd Pd B B Pd Pd Pd Pd B B Pd Pd Pd Pd Pd Pd B B Pd Pd Pd Pd B B Pd Pd Pd Pd Pd Pd B B Pd Pd Pd Pd B B Pd Pd Pd Pd Pd Pd B B Pd Pd Pd Pd B B Pd Pd Pd Pd Pd Pd B B Pd Pd Pd Pd B B Pd Pd Pd Pd Pd Pd B B Pd Pd Pd Pd B B Pd Pd Pd Pd Pd Pd B B Pd Pd Pd Pd B B Pd Pd Pd Pd Pd Pd B B Pd Pd", "substrate_atoms": 128, "positions_from_the_learned_potential_A": [[2.58, 0.67, 7.91], [3.83, 9.31, 7.07], [5.1, 7.66, 8.22], [4.09, 5.57, 7.65], [5.06, 3.99, 8.96], [4.29, 1.74, 8.93], [2.87, 9.73, 9.16], [1.44, 7.81, 9.64], [3.12, 5.86, 9.79], [1.38, 4.07, 10.38], [2.74, 2.08, 10.76], [1.38, 0.13, 11.17], [0.03, 8.25, 11.51], [4.18, 6.34, 11.92], [5.58, 4.43, 12.31], [4.18, 2.52, 12.7], [5.58, 0.59, 13.08], [1.38, 8.68, 13.46], [2.79, 6.76, 13.84], [1.39, 4.83, 14.22], [2.79, 2.91, 14.61], [1.41, 0.99, 14.99], [5.58, 9.08, 15.38], [4.18, 7.17, 15.77], [5.58, 5.24, 16.14], [4.17, 3.32, 16.53], [5.58, 1.4, 16.91], [1.39, 9.48, 17.29], [2.79, 7.57, 17.68], [1.41, 5.65, 18.06], [2.79, 3.73, 18.44], [1.39, 1.82, 18.83], [5.58, 9.9, 19.21], [4.17, 7.98, 19.59], [5.58, 6.06, 19.98], [4.18, 4.13, 20.35], [5.58, 2.21, 20.74], [4.19, 0.29, 21.13], [2.79, 8.38, 21.51], [1.39, 6.47, 21.9], [2.79, 4.54, 22.28], [1.38, 2.62, 22.66], [2.79, 0.7, 23.04], [4.18, 8.78, 23.42], [5.58, 6.87, 23.81], [4.19, 4.95, 24.19], [5.58, 3.03, 24.57], [4.18, 1.12, 24.96], [2.79, 9.2, 25.34], [1.39, 7.27, 25.72], [2.87, 5.39, 26.17], [1.44, 3.46, 26.42], [2.8, 1.52, 26.87], [4.18, 9.59, 27.25], [5.52, 7.65, 27.6], [4.05, 5.91, 28.2], [5.36, 3.95, 28.12], [4.36, 1.87, 28.64], [0.12, 19.91, 29.21], [1.24, 8.0, 29.58], [2.85, 6.36, 30.41], [1.48, 4.16, 29.86], [3.19, 2.45, 30.63], [1.65, 0.54, 30.91], [5.37, 10.69, 7.91], [1.05, 19.32, 7.07], [2.31, 17.68, 8.22], [1.31, 15.58, 7.65], [2.27, 14.01, 8.96], [1.5, 11.76, 8.93], [0.09, 19.74, 9.16], [4.23, 17.82, 9.64], [0.34, 15.87, 9.79], [4.17, 14.09, 10.38], [5.52, 12.09, 10.76], [4.17, 10.14, 11.17], [2.82, 18.26, 11.51], [1.39, 16.35, 11.92], [2.79, 14.44, 12.31], [1.39, 12.53, 12.7], [2.79, 10.6, 13.08], [4.17, 18.69, 13.46], [5.58, 16.77, 13.84], [4.18, 14.84, 14.22], [5.58, 12.93, 14.61], [4.19, 11.01, 14.99], [2.79, 19.1, 15.38], [1.39, 17.19, 15.77], [2.79, 15.25, 16.14], [1.38, 13.33, 16.53], [2.79, 11.41, 16.91], [4.18, 19.49, 17.29], [5.58, 17.58, 17.68], [4.19, 15.66, 18.06], [5.58, 13.74, 18.44], [4.18, 11.83, 18.83], [2.79, 19.91, 19.21], [1.38, 17.99, 19.59], [2.79, 16.07, 19.98], [1.39, 14.14, 20.35], [2.79, 12.23, 20.74], [1.41, 10.31, 21.13], [5.58, 18.4, 21.51], [4.18, 16.49, 21.9], [5.58, 14.56, 22.28], [4.17, 12.63, 22.66], [5.58, 10.71, 23.04], [1.39, 18.79, 23.42], [2.79, 16.88, 23.81], [1.41, 14.96, 24.19], [2.79, 13.04, 24.57], [1.39, 11.13, 24.96], [5.58, 19.21, 25.34], [4.2, 17.27, 25.72], [0.11, 15.41, 26.21], [4.22, 13.47, 26.43], [5.54, 11.53, 26.86], [1.46, 19.61, 27.21], [2.85, 17.71, 27.66], [1.41, 15.91, 28.17], [2.77, 13.97, 28.31], [1.45, 11.99, 28.64], [2.62, 9.89, 29.09], [4.2, 18.13, 29.6], [0.18, 16.38, 30.34], [4.39, 14.47, 29.98], [0.92, 11.03, 30.84], [4.06, 11.2, 30.62], [0.58, 6.04, 43.33], [3.36, 6.76, 43.33], [4.5, 5.42, 42.11], [1.71, 7.37, 42.11], [2.58, 4.3, 42.11], [5.37, 8.49, 42.12], [3.34, 6.71, 40.71], [0.56, 6.08, 40.71], [1.37, 8.5, 39.64], [4.16, 4.29, 39.65], [5.09, 7.44, 39.23], [2.3, 5.35, 39.23], [3.5, 6.72, 38.06], [0.7, 6.06, 38.07], [5.38, 8.57, 37.15], [2.6, 4.22, 37.15], [3.77, 7.85, 36.0], [0.97, 4.96, 36.01], [1.91, 6.83, 35.61], [4.68, 6.02, 35.5], [2.65, 4.29, 34.57], [5.51, 8.54, 34.46], [0.74, 6.07, 33.14], [3.49, 6.96, 32.86], [4.4, 5.05, 33.28], [1.54, 8.0, 33.04], [2.8, 4.47, 31.99], [5.55, 8.74, 31.74], [0.58, 1.03, 43.33], [3.36, 1.75, 43.33], [4.5, 0.42, 42.11], [1.71, 2.36, 42.11], [2.58, 19.32, 42.11], [5.37, 3.49, 42.12], [3.34, 1.7, 40.71], [0.56, 1.07, 40.71], [1.37, 3.49, 39.64], [4.16, 19.31, 39.65], [5.09, 2.43, 39.23], [2.3, 0.34, 39.23], [3.5, 1.71, 38.06], [0.7, 1.05, 38.07], [5.38, 3.56, 37.15], [2.6, 19.24, 37.15], [3.75, 2.85, 36.0], [1.01, 19.95, 35.98], [1.89, 1.81, 35.57], [4.69, 0.97, 35.56], [2.55, 19.26, 34.43], [5.43, 3.59, 34.52], [0.65, 1.04, 33.1], [3.42, 2.01, 33.11], [4.31, 0.17, 33.64], [1.48, 3.0, 33.27], [3.91, 19.55, 31.79], [5.56, 3.7, 31.87], [0.58, 16.05, 43.33], [3.36, 16.77, 43.33], [4.5, 15.43, 42.11], [1.71, 17.38, 42.11], [2.58, 14.31, 42.11], [5.37, 18.51, 42.12], [3.34, 16.72, 40.71], [0.56, 16.09, 40.71], [1.37, 18.51, 39.64], [4.16, 14.3, 39.65], [5.09, 17.45, 39.23], [2.3, 15.36, 39.23], [3.5, 16.73, 38.06], [0.7, 16.07, 38.07], [5.38, 18.58, 37.15], [2.6, 14.23, 37.15], [3.78, 17.86, 35.99], [0.96, 14.95, 36.02], [1.88, 16.83, 35.57], [4.68, 16.0, 35.48], [2.58, 14.25, 34.54], [5.36, 18.54, 34.44], [0.58, 15.79, 32.82], [3.43, 16.92, 33.0], [4.22, 15.03, 33.42], [1.51, 17.51, 33.61], [2.89, 14.32, 31.94], [1.01, 18.31, 31.82], [0.58, 11.04, 43.33], [3.36, 11.76, 43.33], [4.5, 10.43, 42.11], [1.71, 12.37, 42.11], [2.58, 9.31, 42.11], [5.37, 13.5, 42.12], [3.34, 11.72, 40.71], [0.56, 11.09, 40.71], [1.37, 13.5, 39.64], [4.16, 9.3, 39.65], [5.09, 12.45, 39.23], [2.3, 10.35, 39.23], [3.5, 11.73, 38.06], [0.7, 11.07, 38.07], [5.38, 13.58, 37.15], [2.6, 9.23, 37.15], [3.79, 12.83, 35.98], [1.01, 9.93, 35.95], [1.91, 11.84, 35.66], [4.69, 10.94, 35.61], [2.7, 9.19, 34.49], [5.42, 13.58, 34.48], [0.76, 10.98, 33.3], [3.51, 11.83, 33.19], [4.36, 9.86, 33.25], [1.6, 12.97, 33.14], [2.74, 9.4, 31.79], [0.04, 13.21, 31.77]], "relaxed_positions_A": [[2.58, 0.67, 7.91], [3.83, 9.31, 7.07], [5.1, 7.66, 8.22], [4.09, 5.57, 7.65], [5.06, 3.99, 8.96], [4.29, 1.74, 8.93], [2.87, 9.73, 9.16], [1.44, 7.81, 9.64], [3.12, 5.86, 9.79], [1.38, 4.07, 10.38], [2.74, 2.08, 10.76], [1.38, 0.13, 11.17], [0.03, 8.25, 11.51], [4.18, 6.34, 11.92], [5.58, 4.43, 12.31], [4.18, 2.52, 12.7], [5.58, 0.59, 13.08], [1.38, 8.68, 13.46], [2.79, 6.76, 13.84], [1.39, 4.83, 14.22], [2.79, 2.91, 14.61], [1.41, 0.99, 14.99], [5.58, 9.08, 15.38], [4.18, 7.17, 15.77], [5.58, 5.24, 16.14], [4.17, 3.32, 16.53], [5.58, 1.4, 16.91], [1.39, 9.48, 17.29], [2.79, 7.57, 17.68], [1.41, 5.65, 18.06], [2.79, 3.73, 18.44], [1.39, 1.82, 18.83], [5.58, 9.9, 19.21], [4.17, 7.98, 19.59], [5.58, 6.06, 19.98], [4.18, 4.13, 20.35], [5.58, 2.21, 20.74], [4.19, 0.29, 21.13], [2.79, 8.38, 21.51], [1.39, 6.47, 21.9], [2.79, 4.54, 22.28], [1.38, 2.62, 22.66], [2.79, 0.7, 23.04], [4.18, 8.78, 23.42], [5.58, 6.87, 23.81], [4.19, 4.95, 24.19], [5.58, 3.03, 24.57], [4.18, 1.12, 24.96], [2.79, 9.2, 25.34], [1.39, 7.26, 25.73], [2.88, 5.4, 26.17], [1.45, 3.46, 26.42], [2.8, 1.52, 26.88], [4.18, 9.58, 27.24], [5.53, 7.64, 27.6], [4.05, 5.9, 28.21], [5.36, 3.95, 28.08], [4.37, 1.86, 28.65], [0.12, 19.9, 29.22], [1.24, 8.0, 29.61], [2.83, 6.32, 30.41], [1.47, 4.16, 29.86], [3.2, 2.47, 30.65], [1.64, 0.57, 30.91], [5.37, 10.69, 7.91], [1.05, 19.32, 7.07], [2.31, 17.68, 8.22], [1.31, 15.58, 7.65], [2.27, 14.01, 8.96], [1.5, 11.76, 8.93], [0.09, 19.74, 9.16], [4.23, 17.82, 9.64], [0.34, 15.87, 9.79], [4.17, 14.09, 10.38], [5.52, 12.09, 10.76], [4.17, 10.14, 11.17], [2.82, 18.26, 11.51], [1.39, 16.35, 11.92], [2.79, 14.44, 12.31], [1.39, 12.53, 12.7], [2.79, 10.6, 13.08], [4.17, 18.69, 13.46], [5.58, 16.77, 13.84], [4.18, 14.84, 14.22], [5.58, 12.93, 14.61], [4.19, 11.01, 14.99], [2.79, 19.1, 15.38], [1.39, 17.19, 15.77], [2.79, 15.25, 16.14], [1.38, 13.33, 16.53], [2.79, 11.41, 16.91], [4.18, 19.49, 17.29], [5.58, 17.58, 17.68], [4.19, 15.66, 18.06], [5.58, 13.74, 18.44], [4.18, 11.83, 18.83], [2.79, 19.91, 19.21], [1.38, 17.99, 19.59], [2.79, 16.07, 19.98], [1.39, 14.14, 20.35], [2.79, 12.23, 20.74], [1.41, 10.31, 21.13], [5.58, 18.4, 21.51], [4.18, 16.49, 21.9], [5.58, 14.56, 22.28], [4.17, 12.63, 22.66], [5.58, 10.71, 23.04], [1.39, 18.79, 23.42], [2.79, 16.88, 23.81], [1.41, 14.96, 24.19], [2.79, 13.04, 24.57], [1.39, 11.13, 24.96], [5.58, 19.21, 25.34], [4.2, 17.27, 25.72], [0.12, 15.42, 26.2], [4.23, 13.48, 26.43], [5.55, 11.52, 26.87], [1.45, 19.61, 27.22], [2.86, 17.71, 27.66], [1.4, 15.92, 28.18], [2.78, 13.99, 28.27], [1.46, 11.99, 28.65], [2.62, 9.88, 29.08], [4.2, 18.14, 29.62], [0.18, 16.38, 30.36], [4.38, 14.49, 29.97], [0.96, 11.09, 30.88], [4.1, 11.14, 30.57], [0.58, 6.02, 43.37], [3.37, 6.74, 43.36], [4.5, 5.41, 42.14], [1.72, 7.35, 42.14], [2.59, 4.29, 42.15], [5.38, 8.48, 42.15], [3.35, 6.7, 40.74], [0.56, 6.07, 40.74], [1.38, 8.48, 39.68], [4.17, 4.28, 39.68], [5.1, 7.43, 39.27], [2.31, 5.33, 39.26], [3.5, 6.71, 38.1], [0.71, 6.05, 38.1], [5.38, 8.56, 37.19], [2.61, 4.21, 37.19], [3.77, 7.84, 36.03], [0.97, 4.95, 36.05], [1.89, 6.82, 35.67], [4.68, 6.02, 35.53], [2.63, 4.27, 34.59], [5.54, 8.57, 34.48], [0.74, 6.08, 33.18], [3.49, 6.97, 32.86], [4.38, 5.07, 33.33], [1.54, 8.0, 33.04], [2.78, 4.47, 32.01], [5.54, 8.8, 31.78], [0.58, 1.02, 43.37], [3.37, 1.74, 43.36], [4.5, 0.4, 42.14], [1.72, 2.35, 42.14], [2.59, 19.31, 42.15], [5.38, 3.47, 42.15], [3.35, 1.69, 40.74], [0.56, 1.06, 40.74], [1.38, 3.48, 39.68], [4.17, 19.3, 39.68], [5.1, 2.42, 39.27], [2.31, 0.33, 39.26], [3.5, 1.7, 38.1], [0.71, 1.04, 38.1], [5.38, 3.55, 37.19], [2.61, 19.23, 37.19], [3.75, 2.83, 36.04], [0.99, 19.95, 36.01], [1.86, 1.82, 35.65], [4.67, 0.95, 35.61], [2.51, 19.27, 34.46], [5.43, 3.6, 34.55], [0.61, 1.04, 33.14], [3.41, 2.01, 33.16], [4.29, 0.16, 33.68], [1.46, 3.0, 33.27], [3.79, 19.47, 31.86], [5.52, 3.71, 31.9], [0.58, 16.04, 43.37], [3.37, 16.76, 43.36], [4.5, 15.42, 42.14], [1.72, 17.37, 42.14], [2.59, 14.3, 42.15], [5.38, 18.49, 42.15], [3.35, 16.71, 40.74], [0.56, 16.08, 40.74], [1.38, 18.5, 39.68], [4.17, 14.29, 39.68], [5.1, 17.44, 39.27], [2.31, 15.35, 39.26], [3.5, 16.72, 38.1], [0.71, 16.06, 38.1], [5.38, 18.57, 37.19], [2.61, 14.22, 37.19], [3.76, 17.83, 36.06], [0.96, 14.94, 36.07], [1.88, 16.81, 35.57], [4.68, 15.99, 35.55], [2.63, 14.22, 34.57], [5.33, 18.51, 34.45], [0.59, 15.79, 32.86], [3.42, 16.89, 33.01], [4.25, 15.03, 33.45], [1.51, 17.54, 33.61], [2.89, 14.28, 31.95], [0.92, 18.33, 31.82], [0.58, 11.03, 43.37], [3.37, 11.75, 43.36], [4.5, 10.42, 42.14], [1.72, 12.36, 42.14], [2.59, 9.29, 42.15], [5.38, 13.49, 42.15], [3.35, 11.7, 40.74], [0.56, 11.07, 40.74], [1.38, 13.49, 39.68], [4.17, 9.28, 39.68], [5.1, 12.43, 39.27], [2.31, 10.34, 39.26], [3.5, 11.71, 38.1], [0.71, 11.05, 38.1], [5.38, 13.56, 37.19], [2.61, 9.22, 37.19], [3.79, 12.83, 36.01], [1.01, 9.92, 35.99], [1.9, 11.82, 35.72], [4.68, 10.94, 35.67], [2.73, 9.17, 34.5], [5.47, 13.58, 34.51], [0.76, 11.03, 33.35], [3.53, 11.84, 33.25], [4.36, 9.89, 33.28], [1.61, 13.0, 33.14], [2.73, 9.44, 31.81], [0.04, 13.26, 31.79]], "largest_force_eV_per_A": 0.027}, "notes_on_the_results": {"warnings": ["The joined cell has rearranged, moving an atom of Al in CuAlSe₂ by 1.6 Å, and another search could end elsewhere.", "The crystals have begun to react or mix, and the values include that. These atoms have lost at least half of their shortest bonds to their own crystal, and are bonded to the other: 1 Pd of Pd₅B₂ (from B to Se).", "Alone, the slab of Pd₅B₂ has rearranged, moving an atom of Pd by 1.4 Å, much as in the joined cell. Its bare levels are that slab's, and the work is measured against it."]}, "run_times": ["structure search with the learned potential PET-MAD and D3 (240 atoms): 1,247 s on 16 vCPUs (AMD EPYC).", "r²SCAN+rVV10 potentials and edges of a bulk crystal in our DFT code (8 atoms): 7 s on 16 vCPUs (AMD EPYC).", "HSE06 band edges of a bulk crystal in our DFT code (8 atoms): 10 s on 16 vCPUs (AMD EPYC).", "r²SCAN+rVV10 relaxation of a slab in our DFT code, 7 runs (112 to 240 atoms): 223 to 5,818 s each on 16 vCPUs (AMD EPYC, Intel Xeon).", "r²SCAN+rVV10 single point of a slab in our DFT code, 3 runs (240 atoms): 543 to 1,198 s each on 60 vCPUs (Intel Xeon).", "r²SCAN+rVV10 single point of a slab in our DFT code, 4 runs (112 to 128 atoms): 125 to 296 s each on 16 vCPUs (AMD EPYC)."]}